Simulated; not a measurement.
{"material": "I4/mmm MoSi₂(001) on I4/mmm Ca₄P₂O(001)", "family": "metals on semiconductors and insulators", "design": {"substrate": "Ca4P2O", "film": "MoSi2", "fit": 1}, "method": "One abrupt interface between two stoichiometric slabs in vacuum, at 0 K, with the film strained to the substrate. Indices are on the axes of each space group's standard setting. Each crystal was relaxed beforehand in r²SCAN+rVV10 in VASP. The learned potential PET-MAD ranked its faces and endings, and with D3 chose the arrangement, and but for magnetic metals and some other magnets set the film's thinning and inner displacements and each slab's far face, which DFT holds as they are. r²SCAN+rVV10 in our DFT code (PAW, 480 eV, dipole correction) relaxed up to 6 Å on each side of the interface, and the same atoms of each slab alone, for up to three pairs of endings. The values are those of the pair with the highest work of separation less the cost of its two cuts, which is the potential's less what the bare slabs gain in DFT. Band edges are those of the unstrained bulk crystals in HSE06, plus any spin–orbit shift from r²SCAN in VASP, lined up by the atoms' potentials in each slab's middle, and followed to the interface along any field there.", "check_against_measurements": {"summary": "The barriers were compared with published measurements on 249 pairs, whatever face was measured and with a pair's two barriers related by its measured gap, and were 0.45 eV off for electrons and 0.53 for holes (root mean square), with the largest misses on wide gaps. Their differences between two substrates under one metal beat predicting none, though for electrons only narrowly without the gaps of over 5 eV, but those between two metals on one substrate didn't: they were 0.44 eV off against 0.38, though 70% of those measured at 0.2 eV or more had the right sign. The works were compared with those of 62 pairs, mostly from liquid drops on ceramics or glass and then raised by 28% (the median by which the solid metals' calculated surface energies exceed their liquids' measured surface tensions), and were 0.76 J/m² too high on average, most of all on nitrides, SiC and diamond, and their differences were worse than predicting none (1.04 against 0.54 J/m²). The dipole is unchecked. Where two metals' barriers were calculated to differ by 0.65 eV or more, the measured difference was typically a third of that, so a ranking of metals is the calculation's, and may not hold in real contacts. The 25 electron barriers that were calculated at 0.6 eV or less, with 1.5 eV or more for holes, were 0.5 eV too low on average. About a fifth of the library was added after this comparison: most of its magnets, ordered alloys and semimetals, every crystal of over 24 atoms, and those with Pr, Nd or a noble gas. Eleven electron barriers with those metals, seven of them Cr's, were then 0.77 eV off, or 0.43 without Cr on BN, which was 2.2 eV too low. Three more were stopped unfinished.", "properties": {"electron barrier": {"bar": "missed, with an error in a change of substrate of 0.63 eV, against a bar of 0.40 and 1.31 for predicting no change", "least_change_taken_as_resolved": "0.65 eV"}, "hole barrier": {"bar": "missed, with an error in a change of substrate of 0.80 eV, against a bar of 0.40 and 1.71 for predicting no change", "least_change_taken_as_resolved": "0.8 eV"}}, "failed": {"a barrier's change between two metals on one substrate": "an error of 0.44 eV, against a bar of 0.40 and 0.38 for predicting no change", "work of separation": "an error in a change of 1.04 J/m², against a bar of 0.45 and 0.54 for predicting no change"}}, "known_limit": "Against measurements of liquid metals on crystals with a gap, this method's works of separation did worse than predicting no change. They are those of ideal, clean faces, and can be many times the measured ones, above all on diamond, SiC and nitrides. Our DFT code often warns that a k-mesh, which is shifted off Γ, lacks the crystal's symmetry. For 107 bulk crystals with that warning, the HSE06 gaps were within 0.1 eV of VASP's. Its effect on the slabs is untested.", "warnings": ["Nothing tests how far the two crystals would react in time, or whether this interface could be grown. Other faces, endings or oxygen contents can give very different values."], "substrate": {"formula": "Ca4P2O", "space_group": "I4/mmm", "lattice_lengths_A": [4.483, 4.483, 15.008], "face": "(001)", "cells_in_the_ending": 1, "outer_planes_before_relaxing": "Ca, P at 0.6 Å, Ca₂O at 2.6 Å", "on_the_relaxed_bare_face": "each element's outermost atom lies at a depth of 0.0 Å for Ca, 0.4 Å for P and 2.5 Å for O", "hse06_gap_eV": 2.04, "r2scan_rvv10_gap_without_spin_orbit_coupling_eV": 1.58, "spin_orbit_coupling_included": false, "bare_ionisation_energy_eV": 3.95, "bare_electron_affinity_eV": 1.91}, "film": {"formula": "MoSi2", "space_group": "I4/mmm", "lattice_lengths_A": [3.198, 3.198, 7.817], "face": "(001)", "cells_in_the_ending": 1, "outer_planes_before_relaxing": "Si, Mo at 1.3 Å, Si at 2.6 Å", "on_the_relaxed_bare_face": "each element's outermost atom lies at a depth of 0.0 Å for Si and 1.2 Å for Mo", "note": "The lattice lengths are the unstrained crystal's, and the bare levels the strained film's.", "bare_work_function_eV": 4.62}, "fit": "2 cells of MoSi₂(001) on 1 of Ca₄P₂O(001), with [1-10] along [010], in 20.1 Å² and 39 atoms; the film is strained by −0.9% and −0.9% in the plane and +0.6% along its normal", "values": {"electron_barrier_eV": 0.35, "hole_barrier_eV": 1.68, "work_of_separation_J_per_m2": 1.23, "shortest_distance_across_A": 2.51, "interface_dipole_eV": 2.35}, "standard_errors": {}, "definitions": {"electron_barrier_eV": "The substrate's conduction edge less the Fermi level.", "hole_barrier_eV": "The Fermi level less the substrate's valence edge.", "work_of_separation_J_per_m2": "The energy to part the interface into two relaxed slabs, with the film still strained.", "shortest_distance_across_A": "The shortest distance between an atom of the substrate and one of the film.", "interface_dipole_eV": "How far joining raises the film's levels against the substrate's, from where a common vacuum level puts them."}, "search": ["the learned potential PET-MAD, with D3's dispersion, relaxed 32 placings, and has a work of separation of 1.29 J/m² for this one", "Ca₄P₂O ends, before relaxing and in one cell of its face, in Ca, P at 0.6 Å, Ca₂O at 2.6 Å", "MoSi₂ ends, before relaxing and in one cell of its face, in Si, Mo at 1.3 Å, Si at 2.6 Å"], "other_endings": [], "bonding": "shortest distance across 2.51 Å (Si–P, the film's atom first); contacts within 1.17 times their covalent radii and 0.7 Å of both atoms' shortest: Si–P 5.0 per nm² at 2.51 Å, Si–Ca 14.9 per nm² at 2.68–3.20 Å", "structure": {"cell_A": [[4.483, 0.0, 0.0], [0.0, 4.483, 0.0], [0.0, 0.0, 46.08]], "symbols": "Ca P Ca Ca O P Ca Ca P Ca Ca O P Ca Ca P Ca Ca O P Ca Si Mo Si Si Mo Si Si Mo Si Si Mo Si Si Mo Si Si Mo Si", "substrate_atoms": 21, "positions_from_the_learned_potential_A": [[0.0, 0.01, 6.86], [2.24, 2.24, 7.31], [2.24, 4.48, 9.37], [4.48, 2.24, 9.37], [4.48, 4.48, 9.33], [2.24, 2.24, 11.43], [4.48, 4.48, 11.99], [2.24, 2.24, 14.29], [0.0, 0.0, 14.85], [0.0, 2.24, 16.89], [2.24, 0.0, 16.89], [2.24, 2.24, 16.89], [0.0, 0.0, 18.93], [2.24, 2.24, 19.49], [0.0, 0.0, 21.8], [2.24, 2.24, 22.35], [2.26, 0.0, 24.35], [4.47, 2.24, 24.35], [0.01, 4.48, 24.35], [2.12, 2.24, 26.43], [0.32, 4.48, 26.83], [1.3, 2.25, 39.22], [1.29, 0.01, 37.96], [1.29, 2.25, 36.71], [1.29, 0.01, 35.4], [1.29, 2.25, 34.12], [1.29, 0.01, 32.84], [1.32, 2.25, 31.52], [1.26, 0.01, 30.25], [1.46, 2.25, 28.87], [3.54, 0.01, 39.22], [3.53, 2.25, 37.96], [3.54, 0.01, 36.71], [3.53, 2.25, 35.4], [3.53, 0.01, 34.12], [3.54, 2.25, 32.83], [3.52, 0.01, 31.55], [3.56, 2.25, 30.28], [3.38, 0.01, 29.1]], "relaxed_positions_A": [[0.0, 0.01, 6.86], [2.24, 2.24, 7.31], [2.24, 4.48, 9.37], [4.48, 2.24, 9.37], [4.48, 4.48, 9.33], [2.24, 2.24, 11.43], [4.48, 4.48, 11.99], [2.24, 2.24, 14.29], [0.0, 0.0, 14.85], [0.0, 2.24, 16.89], [2.24, 0.0, 16.89], [2.24, 2.24, 16.89], [0.0, 0.0, 18.93], [2.24, 2.24, 19.49], [0.0, 0.0, 21.8], [2.24, 2.24, 22.35], [2.27, 0.0, 24.37], [4.49, 2.24, 24.36], [0.02, 4.48, 24.29], [2.19, 2.24, 26.41], [0.32, 4.48, 26.88], [1.2, 2.25, 39.29], [1.2, 0.01, 38.03], [1.2, 2.25, 36.78], [1.19, 0.01, 35.47], [1.19, 2.25, 34.19], [1.18, 0.01, 32.89], [1.25, 2.25, 31.55], [1.15, 0.01, 30.28], [1.51, 2.25, 28.82], [3.44, 0.01, 39.29], [3.44, 2.25, 38.03], [3.44, 0.01, 36.78], [3.44, 2.25, 35.47], [3.44, 0.01, 34.19], [3.44, 2.25, 32.89], [3.41, 0.01, 31.57], [3.49, 2.25, 30.33], [3.25, 0.01, 29.08]], "largest_force_eV_per_A": 0.047}, "run_times": ["structure search with the learned potential PET-MAD and D3 (39 atoms): 91 s on 16 vCPUs (AMD EPYC).", "r²SCAN+rVV10 potentials and edges of a bulk crystal in our DFT code (7 atoms): 5 s on 16 vCPUs (AMD EPYC).", "HSE06 band edges of a bulk crystal in our DFT code (7 atoms): 6 s on 16 vCPUs (AMD EPYC).", "r²SCAN+rVV10 relaxation of a slab in our DFT code, 3 runs (18 to 39 atoms): 19 to 56 s each on 16 vCPUs (AMD EPYC, Intel Xeon).", "r²SCAN+rVV10 single point of a slab in our DFT code, 3 runs (18 to 39 atoms): 24 to 95 s each on 16 vCPUs (Intel Xeon)."]}